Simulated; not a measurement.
{"material": "P4/mmm NbIr(100) on F-43m BP(110)", "family": "metals on semiconductors and insulators", "design": {"substrate": "BP", "film": "NbIr", "fit": 1}, "method": "One abrupt interface between two stoichiometric slabs in vacuum, at 0 K, with the film strained to the substrate. Indices are on the axes of each space group's standard setting. Each crystal was relaxed beforehand in r²SCAN+rVV10 in VASP. The learned potential PET-MAD ranked its faces and endings, and with D3 chose the arrangement, and but for magnetic metals and some other magnets set the film's thinning and inner displacements and each slab's far face, which DFT holds as they are. r²SCAN+rVV10 in our DFT code (PAW, 480 eV, dipole correction) relaxed up to 6 Å on each side of the interface, and the same atoms of each slab alone, for up to three pairs of endings. The values are those of the pair with the highest work of separation less the cost of its two cuts, which is the potential's less what the bare slabs gain in DFT. Band edges are those of the unstrained bulk crystals in HSE06, plus any spin–orbit shift from r²SCAN in VASP, lined up by the atoms' potentials in each slab's middle, and followed to the interface along any field there.", "check_against_measurements": {"summary": "The barriers were compared with published measurements on 249 pairs, whatever face was measured and with a pair's two barriers related by its measured gap, and were 0.45 eV off for electrons and 0.53 for holes (root mean square), with the largest misses on wide gaps. Their differences between two substrates under one metal beat predicting none, though for electrons only narrowly without the gaps of over 5 eV, but those between two metals on one substrate didn't: they were 0.44 eV off against 0.38, though 70% of those measured at 0.2 eV or more had the right sign. The works were compared with those of 62 pairs, mostly from liquid drops on ceramics or glass and then raised by 28% (the median by which the solid metals' calculated surface energies exceed their liquids' measured surface tensions), and were 0.76 J/m² too high on average, most of all on nitrides, SiC and diamond, and their differences were worse than predicting none (1.04 against 0.54 J/m²). The dipole is unchecked. Where two metals' barriers were calculated to differ by 0.65 eV or more, the measured difference was typically a third of that, so a ranking of metals is the calculation's, and may not hold in real contacts. The 25 electron barriers that were calculated at 0.6 eV or less, with 1.5 eV or more for holes, were 0.5 eV too low on average. About a fifth of the library was added after this comparison: most of its magnets, ordered alloys and semimetals, every crystal of over 24 atoms, and those with Pr, Nd or a noble gas. Eleven electron barriers with those metals, seven of them Cr's, were then 0.77 eV off, or 0.43 without Cr on BN, which was 2.2 eV too low. Three more were stopped unfinished.", "properties": {"electron barrier": {"bar": "missed, with an error in a change of substrate of 0.63 eV, against a bar of 0.40 and 1.31 for predicting no change", "least_change_taken_as_resolved": "0.65 eV"}, "hole barrier": {"bar": "missed, with an error in a change of substrate of 0.80 eV, against a bar of 0.40 and 1.71 for predicting no change", "least_change_taken_as_resolved": "0.8 eV"}}, "failed": {"a barrier's change between two metals on one substrate": "an error of 0.44 eV, against a bar of 0.40 and 0.38 for predicting no change", "work of separation": "an error in a change of 1.04 J/m², against a bar of 0.45 and 0.54 for predicting no change"}}, "known_limit": "Against measurements of liquid metals on crystals with a gap, this method's works of separation did worse than predicting no change. They are those of ideal, clean faces, and can be many times the measured ones, above all on diamond, SiC and nitrides. Our DFT code often warns that a k-mesh, which is shifted off Γ, lacks the crystal's symmetry. For 107 bulk crystals with that warning, the HSE06 gaps were within 0.1 eV of VASP's. Its effect on the slabs is untested.", "warnings": ["Nothing tests how far the two crystals would react in time, or whether this interface could be grown. Other faces, endings or oxygen contents can give very different values."], "caution": "Some of these results are doubtful; see the notes after them.", "substrate": {"formula": "BP", "space_group": "F-43m", "lattice_lengths_A": [4.527, 4.527, 4.527], "face": "(110)", "cells_in_the_ending": 1, "outer_planes_before_relaxing": "BP, BP at 1.6 Å", "on_the_relaxed_bare_face": "each element's outermost atom lies at a depth of 0.0 Å for P and 0.5 Å for B", "hse06_gap_eV": 1.95, "r2scan_rvv10_gap_without_spin_orbit_coupling_eV": 1.38, "spin_orbit_coupling_included": false, "bare_ionisation_energy_eV": 6.09, "bare_electron_affinity_eV": 4.14}, "film": {"formula": "NbIr", "space_group": "P4/mmm", "lattice_lengths_A": [2.853, 2.853, 3.857], "face": "(100)", "cells_in_the_ending": 1, "outer_planes_before_relaxing": "Ir, Nb at 1.4 Å, Ir at 2.9 Å", "on_the_relaxed_bare_face": "each element's outermost atom lies at a depth of 0.0 Å for Ir and 1.2 Å for Nb", "note": "The lattice lengths are the unstrained crystal's, and the bare levels the strained film's.", "bare_work_function_eV": 4.57}, "fit": "4 cells of NbIr(100) on 3 of BP(110), with [010] along [1-1-2], in 43.5 Å² and 124 atoms; the film is strained by +1.7% and −2.8% in the plane and +0.4% along its normal", "values": {"electron_barrier_eV": 1.32, "hole_barrier_eV": 0.63, "work_of_separation_J_per_m2": 3.42, "shortest_distance_across_A": 2.01, "interface_dipole_eV": -0.88}, "standard_errors": {}, "definitions": {"electron_barrier_eV": "The substrate's conduction edge less the Fermi level.", "hole_barrier_eV": "The Fermi level less the substrate's valence edge.", "work_of_separation_J_per_m2": "The energy to part the interface into two relaxed slabs, with the film still strained.", "shortest_distance_across_A": "The shortest distance between an atom of the substrate and one of the film.", "interface_dipole_eV": "How far joining raises the film's levels against the substrate's, from where a common vacuum level puts them."}, "search": ["the learned potential PET-MAD, with D3's dispersion, relaxed 32 placings of 2 pairs of endings, and has a work of separation of 3.65 J/m² for this one", "BP ends, before relaxing and in one cell of its face, in BP, BP at 1.6 Å", "NbIr ends, before relaxing and in one cell of its face, in Ir, Nb at 1.4 Å, Ir at 2.9 Å", "NbIr's (100) is (110) on the fcc-like axes that are often used for it"], "other_endings": ["in the same DFT with NbIr ending in Nb, Ir at 1.4 Å, Nb at 2.9 Å, which ranks 0.26 J/m² behind: electron barrier 1.33 eV, hole barrier 0.62 eV, dipole −1.62 eV and work of separation 3.13 J/m², with a bare work function of 3.84 eV for NbIr and Nb–B nearest across (its joined cell's furthest atom, of Nb, moved 0.96 Å)"], "bonding": "shortest distance across 2.01 Å (Ir–B, the film's atom first); contacts within 1.17 times their covalent radii and 0.7 Å of both atoms' shortest: Ir–B 9.2 per nm² at 2.01–2.46 Å, Ir–P 11.5 per nm² at 2.21–2.50 Å, Nb–P 2.3 per nm² at 3.08 Å", "structure": {"cell_A": [[3.201, 4.527, 0.0], [-6.402, 4.527, 0.0], [0.0, 0.0, 50.4]], "symbols": "B P B P B P B P B P B P B P B P B P B P B P B P B P B P B P B P B P B P B P B P B P B P B P B P B P B P B P B P B P B P B P B P B P B P B P B P B P B P B P B P B P B P Nb Ir Nb Ir Nb Ir Nb Ir Nb Ir Nb Ir Nb Ir Nb Ir Nb Ir Nb Ir Nb Ir Nb Ir Nb Ir Nb Ir Nb Ir Nb Ir Nb Ir Nb Ir Nb Ir Nb Ir", "substrate_atoms": 84, "positions_from_the_learned_potential_A": [[-1.6, 6.56, 7.96], [-3.2, 5.61, 7.49], [-3.2, 4.53, 9.21], [-4.8, 3.43, 9.23], [-1.6, 6.79, 10.84], [-3.2, 5.66, 10.83], [-3.2, 4.53, 12.43], [-1.6, 7.92, 12.43], [-1.6, 6.79, 14.03], [-3.2, 5.66, 14.03], [-3.2, 4.53, 15.63], [-4.8, 3.4, 15.63], [-1.6, 6.79, 17.24], [-3.2, 5.66, 17.24], [-3.2, 4.53, 18.84], [-4.8, 3.4, 18.84], [-1.6, 6.79, 20.44], [-3.2, 5.66, 20.44], [-3.2, 4.53, 22.04], [-4.8, 3.4, 22.04], [-1.6, 6.79, 23.64], [-3.2, 5.66, 23.64], [-3.19, 4.51, 25.23], [-4.8, 3.42, 25.22], [-1.62, 6.85, 26.8], [-3.16, 5.64, 26.82], [-2.77, 4.88, 28.56], [-1.9, 7.76, 28.54], [-4.8, 6.56, 7.96], [0.0, 1.09, 7.49], [0.0, 0.0, 9.21], [1.6, 3.43, 9.23], [-4.8, 6.79, 10.84], [0.0, 1.13, 10.83], [0.0, 0.0, 12.43], [1.6, 3.4, 12.43], [1.6, 2.26, 14.03], [-0.0, 1.13, 14.03], [0.0, 0.0, 15.63], [1.6, 3.4, 15.63], [1.6, 2.26, 17.24], [-0.0, 1.13, 17.24], [0.0, 0.0, 18.84], [1.6, 3.4, 18.84], [1.6, 2.26, 20.44], [-0.0, 1.13, 20.44], [0.0, 0.0, 22.04], [1.6, 3.4, 22.04], [-4.8, 6.79, 23.62], [-0.0, 1.13, 23.63], [3.2, 4.52, 25.22], [1.6, 3.39, 25.22], [-4.79, 6.71, 26.79], [-0.0, 1.13, 26.82], [-0.1, 0.08, 28.45], [1.58, 3.48, 28.18], [-1.6, 2.03, 7.96], [0.0, 5.61, 7.49], [0.0, 4.53, 9.21], [-1.6, 3.43, 9.23], [-1.6, 2.26, 10.84], [0.0, 5.66, 10.83], [-0.0, 4.53, 12.43], [-1.6, 3.4, 12.43], [-1.6, 2.26, 14.03], [-0.0, 5.66, 14.03], [-0.0, 4.53, 15.63], [-1.6, 3.4, 15.63], [-1.6, 2.26, 17.24], [-0.0, 5.66, 17.24], [-0.0, 4.53, 18.84], [-1.6, 3.4, 18.84], [-1.6, 2.26, 20.44], [-0.0, 5.66, 20.44], [-0.0, 4.53, 22.04], [-1.6, 3.4, 22.04], [-1.6, 2.26, 23.63], [-0.0, 5.66, 23.64], [-0.01, 4.53, 25.26], [-1.6, 3.38, 25.24], [-1.63, 2.24, 26.81], [-0.04, 5.69, 26.87], [-0.04, 4.44, 28.33], [-1.52, 3.2, 28.53], [-1.28, 3.83, 42.91], [1.12, 3.83, 41.69], [-1.28, 3.83, 40.16], [1.12, 3.83, 38.74], [-1.28, 3.83, 37.32], [1.12, 3.83, 35.88], [-1.28, 3.83, 34.48], [1.17, 3.8, 33.03], [-1.25, 3.85, 31.69], [0.99, 3.88, 30.32], [-4.48, 6.09, 42.91], [-2.08, 6.09, 41.69], [-4.48, 6.09, 40.16], [-2.08, 6.09, 38.74], [-4.48, 6.1, 37.32], [-2.08, 6.1, 35.88], [-4.47, 6.09, 34.42], [-2.12, 6.13, 32.98], [-4.5, 6.08, 31.34], [-2.08, 6.11, 30.15], [0.32, 6.09, 42.91], [-0.48, 1.56, 41.69], [0.32, 6.09, 40.16], [-0.48, 1.57, 38.74], [0.32, 6.1, 37.32], [-0.48, 1.57, 35.88], [0.32, 6.1, 34.43], [-0.43, 1.54, 32.98], [0.35, 6.12, 31.56], [-0.57, 1.61, 30.13], [-2.88, 8.36, 42.91], [-3.68, 3.83, 41.69], [-2.88, 8.36, 40.16], [-3.68, 3.83, 38.74], [-2.88, 8.36, 37.32], [-3.68, 3.83, 35.88], [-2.87, 8.36, 34.43], [-3.73, 3.87, 32.96], [-2.91, 8.38, 31.37], [-3.56, 3.81, 30.14]], "relaxed_positions_A": [[-1.6, 6.56, 7.96], [-3.2, 5.61, 7.49], [-3.2, 4.53, 9.21], [-4.8, 3.43, 9.23], [-1.6, 6.79, 10.84], [-3.2, 5.66, 10.83], [-3.2, 4.53, 12.43], [-1.6, 7.92, 12.43], [-1.6, 6.79, 14.03], [-3.2, 5.66, 14.03], [-3.2, 4.53, 15.63], [-4.8, 3.4, 15.63], [-1.6, 6.79, 17.24], [-3.2, 5.66, 17.24], [-3.2, 4.53, 18.84], [-4.8, 3.4, 18.84], [-1.6, 6.79, 20.44], [-3.2, 5.66, 20.44], [-3.2, 4.53, 22.04], [-4.8, 3.4, 22.04], [-1.6, 6.8, 23.63], [-3.2, 5.67, 23.64], [-3.2, 4.53, 25.25], [-4.8, 3.43, 25.22], [-1.59, 6.86, 26.8], [-3.18, 5.71, 26.82], [-2.95, 5.13, 28.64], [-1.8, 7.77, 28.52], [-4.8, 6.56, 7.96], [0.0, 1.09, 7.49], [0.0, 0.0, 9.21], [1.6, 3.43, 9.23], [-4.8, 6.79, 10.84], [0.0, 1.13, 10.83], [0.0, 0.0, 12.43], [1.6, 3.4, 12.43], [1.6, 2.26, 14.03], [0.0, 1.13, 14.03], [0.0, 0.0, 15.63], [1.6, 3.4, 15.63], [1.6, 2.26, 17.24], [0.0, 1.13, 17.24], [0.0, 0.0, 18.84], [1.6, 3.4, 18.84], [1.6, 2.26, 20.44], [0.0, 1.13, 20.44], [0.0, 0.0, 22.04], [1.6, 3.4, 22.04], [-4.81, 6.79, 23.62], [-0.01, 1.14, 23.63], [3.19, 4.52, 25.21], [1.59, 3.4, 25.2], [-4.82, 6.76, 26.77], [-0.01, 1.11, 26.82], [-0.05, 0.04, 28.45], [1.57, 3.5, 28.18], [-1.6, 2.03, 7.96], [0.0, 5.61, 7.49], [0.0, 4.53, 9.21], [-1.6, 3.43, 9.23], [-1.6, 2.26, 10.84], [0.0, 5.66, 10.83], [0.0, 4.53, 12.43], [-1.6, 3.4, 12.43], [-1.6, 2.26, 14.03], [0.0, 5.66, 14.03], [0.0, 4.53, 15.63], [-1.6, 3.4, 15.63], [-1.6, 2.26, 17.24], [0.0, 5.66, 17.24], [0.0, 4.53, 18.84], [-1.6, 3.4, 18.84], [-1.6, 2.26, 20.44], [0.0, 5.66, 20.44], [0.0, 4.53, 22.04], [-1.6, 3.4, 22.04], [-1.61, 2.26, 23.65], [-0.01, 5.65, 23.65], [-0.03, 4.52, 25.27], [-1.62, 3.37, 25.28], [-1.64, 2.21, 26.88], [-0.06, 5.65, 26.9], [-0.13, 4.46, 28.47], [-1.42, 3.02, 28.67], [-1.01, 3.76, 42.86], [1.38, 3.76, 41.64], [-1.02, 3.76, 40.11], [1.38, 3.76, 38.69], [-1.02, 3.76, 37.26], [1.38, 3.76, 35.83], [-1.01, 3.77, 34.45], [1.41, 3.77, 33.04], [-1.02, 3.79, 31.62], [1.27, 3.74, 30.36], [-4.22, 6.02, 42.86], [-1.82, 6.02, 41.64], [-4.22, 6.02, 40.11], [-1.82, 6.02, 38.69], [-4.22, 6.02, 37.26], [-1.82, 6.03, 35.83], [-4.2, 6.02, 34.4], [-1.8, 6.03, 32.94], [-4.25, 5.99, 31.43], [-1.83, 6.06, 30.11], [0.59, 6.02, 42.86], [-0.22, 1.49, 41.64], [0.58, 6.02, 40.11], [-0.22, 1.5, 38.69], [0.58, 6.02, 37.26], [-0.22, 1.5, 35.83], [0.59, 6.04, 34.38], [-0.19, 1.5, 32.98], [0.63, 6.02, 31.45], [-0.24, 1.49, 30.14], [-2.62, 8.28, 42.86], [-3.42, 3.76, 41.64], [-2.62, 8.29, 40.11], [-3.42, 3.76, 38.69], [-2.62, 8.29, 37.26], [-3.42, 3.76, 35.83], [-2.61, 8.29, 34.39], [-3.43, 3.77, 32.92], [-2.64, 8.26, 31.41], [-3.35, 3.75, 30.06]], "largest_force_eV_per_A": 0.066}, "notes_on_the_results": {"warnings": ["The crystals have begun to react or mix, and the values include that. These atoms have lost at least half of their shortest bonds to their own crystal, and are bonded to the other: 1 B of BP (from P to Ir)."]}, "run_times": ["structure search with the learned potential PET-MAD and D3 (124 atoms): 315 s on 16 vCPUs (AMD EPYC).", "r²SCAN+rVV10 potentials and edges of a bulk crystal in our DFT code (2 atoms): 6 s on 16 vCPUs (Intel Xeon).", "HSE06 band edges of a bulk crystal in our DFT code (2 atoms): 7 s on 16 vCPUs (Intel Xeon).", "r²SCAN+rVV10 relaxation of a slab in our DFT code, 6 runs (40 to 124 atoms): 37 to 1,115 s each on 16 vCPUs (AMD EPYC, Intel Xeon).", "r²SCAN+rVV10 single point of a slab in our DFT code, 5 runs (40 to 124 atoms): 37 to 348 s each on 16 vCPUs (AMD EPYC, Intel Xeon)."]}